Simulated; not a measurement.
{"series": "Wet etching by HF₂⁻, with 3 further water molecules: Si(OH)₃ bound to a bridging C", "what_changes": "the group that leaves", "about": "These values are gathered from the members' own records, and the series may have further members that aren't given here. A pair of members is compared in the methods that have both. The methods disagree on it if two put it in opposite orders, each by more than any stated margin, and it's otherwise too close to tell if one is within that margin. Signs are counted likewise. A percentage is null where the mean size is within the margin. Agreement between methods doesn't show that they're right.", "quantities": [{"quantity": "the free-energy barrier at 25 °C, in kJ/mol, as the largest rise from the separate reactants, their complex or an intermediate", "methods_and_checks": ["Each cluster is a free molecule, whose name gives the bond that breaks after a dash, or as atoms 1 and 2 of its SMILES, and one step's rate isn't a film's etch rate. The functionals' values are def2-TZVPD single points by PySCF 2.15.1, in SMD water unless another continuum is named, on B3LYP-D4's structures, which a learned potential proposed, and with B3LYP-D4's vibrations. Any CCSD(T) is Psi4 1.11's DLPNO, with MP2's correction to the basis limit and ωB97M-V's solvation. The separate reactants are the cluster alone, and the etchant with its waters, each at 1 mol/L but for water, which is pure. Every method's barrier is along the path whose top is the lowest found by ωB97M-V, though it may start from a minimum beside that path, and every method's highest free energy is on that same path, which needn't be the lowest by the other methods. These calculations missed their check against measurements. ωB97M-V's barriers are 13 kJ/mol (17%) off on average for molecules in water, and order 49 of 53 clearly different pairs rightly, but its differences are about as far off as the measured ones are large. Against films' etch rates it's 27 kJ/mol (30%) off for Si, Ge and their compounds, and 44 (54%) too low for metals' oxides. It orders only 24 of 35 clear pairs of films rightly, and wrongly makes nitride faster than silica in dilute HF, and Ge slower than Si in H₂O₂."], "members": [{"member": "Si(OH)₃–CH₃", "note": "Associative.", "ωB97M-V": 158.6, "PBE0-D3(BJ)": 163.0, "r²SCAN-D4": 145.6, "LC-ωPBE-D3(BJ)": 168.3, "CCSD(T)": 168.1, "ωB97M-V in C-PCM": 162.3}, {"member": "Si(OH)₃–CH₂CH₂SiH₃", "note": "Direct. Its record lists a doubt.", "ωB97M-V": 167.5, "PBE0-D3(BJ)": 169.1, "r²SCAN-D4": 149.4, "LC-ωPBE-D3(BJ)": 176.2, "ωB97M-V in C-PCM": 169.4}, {"member": "Si(OH)₃–CH₂SiH₃", "note": "Associative.", "ωB97M-V": 152.7, "PBE0-D3(BJ)": 146.3, "r²SCAN-D4": 135.0, "LC-ωPBE-D3(BJ)": 170.4, "CCSD(T)": 157.1, "ωB97M-V in C-PCM": 145.8}, {"member": "Si(OH)₃–CH₂Si(OH)₃", "note": "Associative.", "ωB97M-V": 147.5, "PBE0-D3(BJ)": 140.1, "r²SCAN-D4": 124.1, "LC-ωPBE-D3(BJ)": 166.8, "ωB97M-V in C-PCM": 143.4}, {"member": "Si(OH)₃–CH(SiH₃)₂", "note": "Associative.", "ωB97M-V": 127.8, "PBE0-D3(BJ)": 123.5, "r²SCAN-D4": 110.5, "LC-ωPBE-D3(BJ)": 146.6, "ωB97M-V in C-PCM": 120.4}, {"member": "Si(OH)₃–C(SiH₃)₃", "note": "Associative.", "ωB97M-V": 93.2, "PBE0-D3(BJ)": 88.3, "r²SCAN-D4": 76.3, "LC-ωPBE-D3(BJ)": 111.8, "ωB97M-V in C-PCM": 87.8}], "agreement": {"margin": 4.0, "all methods": {"on_each_member's_sign": {"agree": 6, "disagree": 0}, "on_each_pair's_order": {"agree": 11, "disagree": 0, "too_close_to_tell": 4}}, "PBE0-D3(BJ) against ωB97M-V": {"on_each_member's_sign": {"agree": 6, "disagree": 0}, "on_each_pair's_order": {"agree": 15, "disagree": 0}, "mean_difference": -2.83, "mean_absolute_difference_as_percent_of_the_mean_size": 3.4, "mean_absolute_difference_in_changes_between_members_as_percent_of_their_mean_size": 17.8}, "r²SCAN-D4 against ωB97M-V": {"on_each_member's_sign": {"agree": 6, "disagree": 0}, "on_each_pair's_order": {"agree": 14, "disagree": 0, "too_close_to_tell": 1}, "mean_difference": -17.7, "mean_absolute_difference_as_percent_of_the_mean_size": 12.6, "mean_absolute_difference_in_changes_between_members_as_percent_of_their_mean_size": 11.9}, "LC-ωPBE-D3(BJ) against ωB97M-V": {"on_each_member's_sign": {"agree": 6, "disagree": 0}, "on_each_pair's_order": {"agree": 12, "disagree": 0, "too_close_to_tell": 3}, "mean_difference": 15.5, "mean_absolute_difference_as_percent_of_the_mean_size": 11.0, "mean_absolute_difference_in_changes_between_members_as_percent_of_their_mean_size": 17.3}, "ωB97M-V in C-PCM against ωB97M-V": {"on_each_member's_sign": {"agree": 6, "disagree": 0}, "on_each_pair's_order": {"agree": 14, "disagree": 0, "too_close_to_tell": 1}, "mean_difference": -3.03, "mean_absolute_difference_as_percent_of_the_mean_size": 3.5, "mean_absolute_difference_in_changes_between_members_as_percent_of_their_mean_size": 17.7}, "CCSD(T) against ωB97M-V": {"on_each_member's_sign": {"agree": 2, "disagree": 0}, "on_each_pair's_order": {"agree": 1, "disagree": 0}, "mean_difference": 6.95, "mean_absolute_difference_as_percent_of_the_mean_size": 4.5, "mean_absolute_difference_in_changes_between_members_as_percent_of_their_mean_size": 86.4}}}, {"quantity": "the path's highest free energy above the separate reactants at 25 °C, in kJ/mol", "methods_and_checks": ["Each cluster is a free molecule, whose name gives the bond that breaks after a dash, or as atoms 1 and 2 of its SMILES, and one step's rate isn't a film's etch rate. The functionals' values are def2-TZVPD single points by PySCF 2.15.1, in SMD water unless another continuum is named, on B3LYP-D4's structures, which a learned potential proposed, and with B3LYP-D4's vibrations. Any CCSD(T) is Psi4 1.11's DLPNO, with MP2's correction to the basis limit and ωB97M-V's solvation. The separate reactants are the cluster alone, and the etchant with its waters, each at 1 mol/L but for water, which is pure. Every method's barrier is along the path whose top is the lowest found by ωB97M-V, though it may start from a minimum beside that path, and every method's highest free energy is on that same path, which needn't be the lowest by the other methods. These calculations missed their check against measurements. ωB97M-V's barriers are 13 kJ/mol (17%) off on average for molecules in water, and order 49 of 53 clearly different pairs rightly, but its differences are about as far off as the measured ones are large. Against films' etch rates it's 27 kJ/mol (30%) off for Si, Ge and their compounds, and 44 (54%) too low for metals' oxides. It orders only 24 of 35 clear pairs of films rightly, and wrongly makes nitride faster than silica in dilute HF, and Ge slower than Si in H₂O₂."], "members": [{"member": "Si(OH)₃–CH₃", "ωB97M-V": 158.6, "PBE0-D3(BJ)": 163.0, "r²SCAN-D4": 145.6, "LC-ωPBE-D3(BJ)": 168.3, "CCSD(T)": 168.1, "ωB97M-V in C-PCM": 162.3}, {"member": "Si(OH)₃–CH₂CH₂SiH₃", "ωB97M-V": 167.5, "PBE0-D3(BJ)": 169.1, "r²SCAN-D4": 149.4, "LC-ωPBE-D3(BJ)": 176.2, "ωB97M-V in C-PCM": 169.4}, {"member": "Si(OH)₃–CH₂SiH₃", "ωB97M-V": 152.7, "PBE0-D3(BJ)": 146.3, "r²SCAN-D4": 135.0, "LC-ωPBE-D3(BJ)": 170.4, "CCSD(T)": 157.1, "ωB97M-V in C-PCM": 145.8}, {"member": "Si(OH)₃–CH₂Si(OH)₃", "ωB97M-V": 147.5, "PBE0-D3(BJ)": 140.1, "r²SCAN-D4": 124.1, "LC-ωPBE-D3(BJ)": 166.8, "ωB97M-V in C-PCM": 143.4}, {"member": "Si(OH)₃–CH(SiH₃)₂", "ωB97M-V": 127.8, "PBE0-D3(BJ)": 123.5, "r²SCAN-D4": 110.5, "LC-ωPBE-D3(BJ)": 146.6, "ωB97M-V in C-PCM": 120.4}, {"member": "Si(OH)₃–C(SiH₃)₃", "ωB97M-V": 93.2, "PBE0-D3(BJ)": 88.3, "r²SCAN-D4": 76.3, "LC-ωPBE-D3(BJ)": 111.8, "ωB97M-V in C-PCM": 87.8}], "agreement": {"margin": 4.0, "all methods": {"on_each_member's_sign": {"agree": 6, "disagree": 0}, "on_each_pair's_order": {"agree": 11, "disagree": 0, "too_close_to_tell": 4}}, "PBE0-D3(BJ) against ωB97M-V": {"on_each_member's_sign": {"agree": 6, "disagree": 0}, "on_each_pair's_order": {"agree": 15, "disagree": 0}, "mean_difference": -2.83, "mean_absolute_difference_as_percent_of_the_mean_size": 3.4, "mean_absolute_difference_in_changes_between_members_as_percent_of_their_mean_size": 17.8}, "r²SCAN-D4 against ωB97M-V": {"on_each_member's_sign": {"agree": 6, "disagree": 0}, "on_each_pair's_order": {"agree": 14, "disagree": 0, "too_close_to_tell": 1}, "mean_difference": -17.7, "mean_absolute_difference_as_percent_of_the_mean_size": 12.6, "mean_absolute_difference_in_changes_between_members_as_percent_of_their_mean_size": 11.9}, "LC-ωPBE-D3(BJ) against ωB97M-V": {"on_each_member's_sign": {"agree": 6, "disagree": 0}, "on_each_pair's_order": {"agree": 12, "disagree": 0, "too_close_to_tell": 3}, "mean_difference": 15.5, "mean_absolute_difference_as_percent_of_the_mean_size": 11.0, "mean_absolute_difference_in_changes_between_members_as_percent_of_their_mean_size": 17.3}, "ωB97M-V in C-PCM against ωB97M-V": {"on_each_member's_sign": {"agree": 6, "disagree": 0}, "on_each_pair's_order": {"agree": 14, "disagree": 0, "too_close_to_tell": 1}, "mean_difference": -3.03, "mean_absolute_difference_as_percent_of_the_mean_size": 3.5, "mean_absolute_difference_in_changes_between_members_as_percent_of_their_mean_size": 17.7}, "CCSD(T) against ωB97M-V": {"on_each_member's_sign": {"agree": 2, "disagree": 0}, "on_each_pair's_order": {"agree": 1, "disagree": 0}, "mean_difference": 6.95, "mean_absolute_difference_as_percent_of_the_mean_size": 4.5, "mean_absolute_difference_in_changes_between_members_as_percent_of_their_mean_size": 86.4}}}]}